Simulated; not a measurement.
{"reaction": "ScCp2Cl + CH3OH → Sc(CH3O)CpCl + CpH", "what": "Protolysis in the gas: the CH3O of CH3OH takes the place of Cp on Sc, and that leaves with its H.", "abbreviations": {"CpH": "cyclopentadiene, C5H6", "Cp": "cyclopentadienyl, C5H5"}, "about": "One reaction of two uncharged molecules in the gas. The first is a precursor for atomic layer or chemical vapour deposition, a fragment of one or the product of its earlier exchanges, and the other a co-reactant, etchant, by-product or radical that it may meet. Such reactions run where doses overlap, and are only analogues of those on a surface. The reaction was listed by rule, so the same pair may react faster in another way, and its molecules may never have been made. Each is taken as a monomer, though some, such as BH3 and many of Al's, dimerise. Formulas show which atoms are joined, and no multiple bonds.", "method": {"program": "PySCF 2.15.1, in Gaussian basis sets with density fitting. Elements beyond Kr have scalar-relativistic core potentials, and lighter ones no relativity.", "search": "The learned potential OrbMol-v2 searched each molecule's shapes, conformers and spins. It sought the path from random guesses with the bonds half made, and by drawing the free molecules together, and followed each saddle down on both sides. Isomers of one complex are taken to interconvert freely.", "structures": "The lowest few forms of each molecule and the lowest path's saddles were relaxed in ωB97X-D3(BJ), in def2-TZVP with def2-SVP on C and H. So were that path's intermediates, and the reactants' complex and the deepest one where the potential binds them by over 34 kJ/mol, in one whole spin. That functional also gave the harmonic vibrations (by finite differences), the dipoles, the Mayer bond orders and the Hirshfeld charges, whose free atoms are spherical, spin-restricted Hartree–Fock ones.", "energies": "Single points on those structures in def2-TZVPD, with no counterpoise correction. ωB97M-V is the main method, and each molecule has the spin that is lowest in it. Open shells are unrestricted, and so is a singlet saddle, pair's complex or molecule with a partly filled d shell, where ωB97X-D3(BJ) finds that lower. Those states were tested for stability only in that functional, from which the others start. The d⁰ molecules of Cr, Ru and Os were tested too, unless a doubt says otherwise, but are taken as open shells only where all four functionals prefer that by 8 kJ/mol or more, since exact exchange favours it. Other singlet molecules are restricted and untested. r²SCAN has no exact exchange, and usually puts barriers too low. Spin–orbit coupling is left out, but for the levels of free O, OH and halogen atoms, which are from separate first-order PBE0 runs in our DFT code.", "thermal_terms": "Ideal gases at 1 bar, of rigid rotors with unscaled harmonic vibrations, each in one conformer. The entropy of modes under about 100 cm⁻¹ is damped by Grimme's formula. All the methods share these terms.", "rates": "Transition-state theory from the free reactants over each saddle, with Eckart's tunnelling. That is in series with their meeting, as hard spheres 5 Å across, and with the products' parting, by detailed balance with such a meeting (or for a single product, with its falling apart at kT/h). They're forward rates, in the limit of high pressure, with any complex in a steady state. An error of 10 kJ/mol changes one eightfold at 300 °C. The shared entropies' error can be tenfold too, and isn't in the spread."}, "known_errors": ["Against measurements on small molecules, ωB97M-V missed three of our five marks. Its reaction enthalpies are off by 7 kJ/mol on average (8%) in 27 cases with no transition metal, which passed, and by 20 (24%) in 14 with one, which missed. Its 16 rates of abstraction are off threefold on average, which passed. Its 12 other rates are off twentyfold, and their changes between like cases by 106%, which missed. The worst are its only two of transition metals: Ti(NMe2)4 with NH3 is ten million times too slow, for no known reason, and Fe(CO)4 with H2, which changes spin, 20,000 times too fast. Its 20 activation energies are off by 7 kJ/mol (42%), which missed. In that order CCSD(T), which lacks that Ti case, is off by 6%, 16%, elevenfold, eightfold and 21%. Four more cases have no calculated rate. Nearly all the rates are of silanes and germanes, and none is of Mo, W, Ru, Rh or Ir, nor of an exchange between centres, a silylation, an addition to an oxo or a transfer of O.", "In 47 random cases with a rate, most of them small, a separate search from other random starts gave one over ten times higher in 1 (2%), by 300,000 times, and over ten times lower in 2.", "DFT refines only the potential's lowest saddle for a stage, unless that fails. "], "molecules": {"ScCp2Cl": {"spin": "singlet", "reacting_bonds": ["Sc–C 2.44 Å, order 0.37; summed over that group's 5 donor atoms, 1.82"], "charges_e": ["Sc +0.44"], "dipole_D": 3.62, "symmetry_number": 1}, "CH3OH": {"spin": "singlet", "reacting_bonds": ["H–O 0.96 Å, order 0.98"], "dipole_D": 1.78, "symmetry_number": 1}, "Sc(CH3O)CpCl": {"spin": "singlet", "reacting_bonds": ["Sc–O 1.85 Å, order 0.97"], "charges_e": ["Sc +0.59"], "dipole_D": 3.81, "symmetry_number": 1}, "CpH": {"spin": "singlet", "reacting_bonds": ["H–C 1.11 Å, order 0.92"], "dipole_D": 0.49, "symmetry_number": 2}}, "reaction_enthalpy_at_298_K_kJ_mol": {"ωB97M-V": 31.6, "PW6B95-D3(BJ)": 38.0, "PBE0-D3(BJ)": 33.5, "r²SCAN-D4": 26.2, "range": "11.8 kJ/mol, 37% of their mean size", "signs": "agree"}, "of_which_zero_point_kJ_mol": -4.8, "ωB97M-V_reaction_free_energy_at_1_bar_kJ_mol": {"100 °C": 23.8, "200 °C": 22.5, "300 °C": 21.3, "400 °C": 20.3}, "paths": [{"whole_spin": "singlet", "tries": 176, "path": "The lowest found. A lower one may exist.", "stages": [{"saddle_between": "the reactants' complex and the products' complex, by descents in DFT", "imaginary_mode_cm-1": "1184i", "enthalpy_over_the_free_reactants_at_298_K_kJ_mol": {"ωB97M-V": 29.5, "PW6B95-D3(BJ)": 29.9, "PBE0-D3(BJ)": 21.4, "r²SCAN-D4": 3.8, "range": "26.1 kJ/mol, 123% of their mean size", "signs": "agree"}, "of_which_zero_point_kJ_mol": -9.5, "entropy_at_298_K_J_mol_K": -175.1, "parting": ["Sc–C 2.57 Å, order 0.27; summed over that group's 5 donor atoms, 1.10", "H–O 1.37 Å, order 0.27"], "forming": ["Sc–O 2.03 Å, order 0.61", "H–C 1.30 Å, order 0.54"], "charge_on_the_first_reactants_atoms_e": 0.08, "structure_Å": "Sc 0.00 0.00 0.00; C 0.35 0.70 2.52; H 0.90 1.63 2.67; C -1.08 0.61 2.25; H -1.77 1.45 2.18; C -1.41 -0.73 2.11; H -2.40 -1.12 1.90; C -0.18 -1.52 2.21; H -0.21 -2.53 2.65; C 0.88 -0.57 2.54; H 1.93 -0.82 2.68; C -0.12 1.97 -1.45; H -1.11 2.31 -1.76; C 0.57 2.37 -0.29; H 0.23 3.10 0.44; C 1.80 1.65 -0.23; H 2.56 1.72 0.54; C 1.86 0.81 -1.37; H 2.66 0.11 -1.60; C 0.67 1.00 -2.12; H 0.39 0.47 -3.03; Cl -2.03 -0.68 -1.03; C 0.86 -2.70 -1.24; H 1.43 -3.62 -1.02; H 1.31 -2.22 -2.13; H -0.18 -2.96 -1.49; O 0.91 -1.81 -0.15; H 0.23 -1.92 1.04"}], "lowest_complexes_found": [{"what": "the reactants' complex", "enthalpy_over_the_free_reactants_at_298_K_kJ_mol": {"ωB97M-V": -80.7, "PW6B95-D3(BJ)": -78.7, "PBE0-D3(BJ)": -74.9, "r²SCAN-D4": -79.2, "range": "5.8 kJ/mol, 7% of their mean size", "signs": "agree"}, "entropy_at_298_K_J_mol_K": -173.1, "parting": ["Sc–C 2.45 Å, order 0.39; summed over that group's 5 donor atoms, 1.81", "H–O 0.97 Å, order 0.89"], "forming": ["Sc–O 2.28 Å, order 0.33", "H–C 3.28 Å, order 0.00"], "charge_on_the_first_reactants_atoms_e": -0.18}]}], "rates": {"°C": [100, 200, 300, 400], "log10_rate_constant_cm3_per_molecule_and_s": {"ωB97M-V": [-19.9, -18.9, -18.2, -17.6], "PW6B95-D3(BJ)": [-19.8, -18.8, -18.1, -17.6], "PBE0-D3(BJ)": [-18.6, -17.9, -17.3, -16.9], "r²SCAN-D4": [-16.2, -15.9, -15.7, -15.6], "range": [3.7, 3.0, 2.5, 2.0]}, "ωB97M-V_log10_chance_per_collision": [-10.5, -9.5, -8.9, -8.4], "ωB97M-V_limited_at_300_°C_by": "a saddle", "ωB97M-V_tunnelling_factor_at_the_highest_saddle": [0.74, 0.77, 0.79, 0.8]}, "run_times": ["search over shapes, conformers and spins, with the learned potential OrbMol-v2, 4 runs (6 to 22 atoms): 12 to 123 s each on 4 vCPUs (AMD EPYC, Intel Xeon).", "ωB97X-D3(BJ) relaxations and vibrations, and single points in four functionals, in PySCF, 2 runs (17 to 22 atoms): 1,066 to 3,565 s each on 8 vCPUs (AMD EPYC).", "ωB97X-D3(BJ) relaxations and vibrations, and single points in four functionals, in PySCF, 2 runs (6 to 11 atoms): 31 to 154 s each on 4 vCPUs (AMD EPYC).", "search for a reaction's path, with the learned potential OrbMol-v2, 2 runs (28 atoms): 755 to 1,254 s each on 16 vCPUs (AMD EPYC, Intel Xeon).", "ωB97X-D3(BJ) saddle search and vibrations, and single points in four functionals, in PySCF (28 atoms): 6,381 s on 16 vCPUs (AMD EPYC).", "ωB97X-D3(BJ) relaxation of a complex, its vibrations, and single points in four functionals, in PySCF (28 atoms): 2,837 s on 16 vCPUs (AMD EPYC)."]}